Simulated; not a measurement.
{"series": "Thermal ALD from Ni(CH2CHCH2)Cp and AlH(CH3)2", "what_changes": "the film or its face", "about": "These values are gathered from the members' own records, and the series may have further members that aren't given here. A pair of members is compared in the methods that have both. The methods disagree on it if two put it in opposite orders, each by more than any stated margin, and it's otherwise too close to tell if one is within that margin. Signs are counted likewise. A percentage is null where the mean size is within the margin. Agreement between methods doesn't show that they're right.", "quantities": [{"quantity": "the lowest temperature at which the precursor by itself goes on depositing its metal, or a carbide, nitride, oxide or phosphide of it, in K", "methods_and_checks": ["Our own mean-field simulations of thermal ALD on one face of the film, every 25 °C from 50 to 650 °C, with rate constants from plane-wave DFT: rev-vdW-DF2's structures and vibrations, and each functional's single points. Doses are 10 Pa of the precursor for 2 s and 100 Pa of each co-reactant for 10 s. optB88-vdW is close kin to rev-vdW-DF2, and RPBE has no dispersion, which can give a molecule a false barrier to landing. The model has only the film's own surface and buries free carbon only where a quantity says so, so it can miss the decomposition that ends a real window. It assumes that by-products never return, so that an uphill cycle can run, that a dose of Si or B limits itself, and that just one layer of a compound film can react in a cycle, and mixes freely. It also assumes that H and a co-reactant's own species don't crowd the precursor's, though in DFT's layers they do. Many windows rest on that, so a note gives rev-vdW-DF2's value with shared crowding where it differs. Each cycle has its own list of steps, whose choice can change a carbon-bearing precursor's growth hundreds of times, and decide whether there is any. A full layer can jam, since a step's products need their whole size in it, which can give a false lack of growth. Growth can be very sensitive to those sizes: making one residue 7% smaller cut one cycle's a hundredfold, and giving fragments that differ only in H their own sizes, in place of one, moved some onsets by over 200 K, in several functionals alike. Growth counts as the film's where it's near its composition, the precursor doesn't go on depositing with its residues, and no one foreign solid stays favoured, with over one atom a nm² of its foreign elements on the face, through all the doses (in unlimited growth, the precursor's) of the last cycle, or of most of the last ones where they swing. One usually is after some dose, so a real film may be impure. Growth doesn't count as self-limited where a longer dose of the precursor, or of a co-reactant with Al or Zn, was found to raise the deposit steeply, to several layers. All four functionals put every checked deposition from a halide, a carbonyl or RuO4 too far uphill, by about half of its enthalpy's mean size, so a lack of growth, or etching, may be false even where they agree. This model missed our pass mark against published processes (70% of each outcome right, and temperatures within 50 K, better than guessing their median and 75% in order). So did an earlier version, whose cases guided its changes. It ran at its own doses, on flat faces, and is fitted to no case, but wasn't built blind to any. Growth counted, self-limited or not, at any temperature that the paper tried, unless one foreign solid stayed favoured. The figures are rev-vdW-DF2's. Its new cases are too few for a pass. Of 6 processes that grew the metal, it grew it in 3, but all of those are just old cases with one more dose. In 6 that grew an oxide or a nitride, it grew no metal, but nothing else either. For 7 precursors, its temperatures of decomposition were a mean 219 K from the published ones (42% of the absolute temperature; +162 K with its sign), or 120 K (23%; +40 K) if their carbon can become graphite, against 85 K for guessing their median. Many of the published ones are only upper bounds, and one is disputed. On the old cases, which are no test of the changes, it grew the metal in 19 of the 24 that did (RPBE in 4, and rev-vdW-DF2 in 2 if every adsorbate crowds every other), and wrongly in 3 of the 11 that didn't. It was off by 78 K (16%; +58 K) in 18 lowest reported temperatures of growth, against 47 K for guessing, and by 267 K (50%; +255 K) in 8 of decomposition, or 126 K (24%; +37 K) with graphite, against 86 K. Temperatures outside 50 to 650 °C count as those ends, and without graphite 9 of the 15 precursors didn't decompose below 650 °C. Most of the processes that grew the metal burn the ligands of Ru, Rh or Ir, and none confirms the model's growth from a chloride, or of a silicide or an aluminide. The model also missed our pass mark on published processes for Co, Cu, Ni, Pt, W and four nitrides, with no silicide or aluminide among them. They were listed beforehand, but the model was then changed after runs on closely related cycles, and a few weren't calculated. In rev-vdW-DF2 it grew the metal in 13 of 15 that did (7 if every adsorbate crowds every other, and 4 in RPBE), though two of those were only a Cu precursor's own decomposition. The count stayed at 13 until more of nitrogen's steps were added, which made it 14, but that came after these results had been seen, so the gain is no test. It grew the metal in just 2 of 12 more that had been set aside as poorer tests. It grew a conducting nitride in 2 of 10 that did, and only from 450 °C. Of 28 that gave an oxide, another nitride or nothing, it wrongly grew the conductor in 11 (4 with that crowding), and nothing in 14. With O₂ or O₃ as the only co-reactant, all 12 processes of Co, Cu, Ni and W really gave oxides, but it gave the metal in 7. It was off by a mean 122 K (23% of the absolute temperature; +89 K with its sign) in 11 lowest reported temperatures of growth, most of all on the nitrides, against 79 K for guessing their median. In 11 temperatures of decomposition, many only bounds and none on Cu or Ni, it was off by 264 K (51%; +264 K), or 135 K (26%; +84 K) with graphite, against 66 K. Those figures count as 650 °C the 2 that didn't grow below that, and the 7 that didn't decompose (1 with graphite)."], "members": [{"member": "NiAl(100)", "note": "Any metal from the precursor by itself grows at this compound face's rates, though it would soon cover the face, so such growth may be false. As the precursor lands, a ligand already lets go of much of its hold on the metal, so its binding includes that, and its first barriers aren't those of the whole molecule. Whether a search finds such a form is partly chance, and can make similar precursors' binding differ by over 2 eV. The precursor's carbon has no sink in the model's main runs, so any that stays shuts the face, and limits the growth by assumption. A lack of deposition by the precursor alone, or a window's upper end, is therefore no sign that it's stable. In the other limit, if its carbon can also become graphite with no barrier, which may be too easy, the precursor alone first goes on depositing at 450 °C in rev-vdW-DF2. Only bare C atoms and chains become graphite, so any other fragments can jam the face, and delay that by over 100 K. Near or below the simulated amounts of C*, DFT's layers rebuild the face or react, so their saturation is unsure, and a real face may go on reacting.", "rev-vdW-DF2": 773.0, "optB88-vdW": 798.0}, {"member": "NiAl(110)", "note": "No temperature can be given in rev-vdW-DF2, r²SCAN+rVV10, optB88-vdW and RPBE. The precursor's carbon has no sink in the model's main runs, so any that stays shuts the face, and limits the growth by assumption. A lack of deposition by the precursor alone, or a window's upper end, is therefore no sign that it's stable. In the other limit, if its carbon can also become graphite with no barrier, which may be too easy, the precursor alone first goes on depositing at 400 °C in rev-vdW-DF2. Only bare C atoms and chains become graphite, so any other fragments can jam the face, and delay that by over 100 K."}, {"member": "Ni₂Al₃(10-11)", "note": "No temperature can be given in RPBE. Any metal from the precursor by itself grows at this compound face's rates, though it would soon cover the face, so such growth may be false. The precursor's carbon has no sink in the model's main runs, so any that stays shuts the face, and limits the growth by assumption. A lack of deposition by the precursor alone, or a window's upper end, is therefore no sign that it's stable. Only bare C atoms and chains become graphite, so any other fragments can jam the face, and delay that by over 100 K."}]}, {"quantity": "the lowest temperature at which one dose of the precursor by itself leaves a C atom a nm² in broken ligands, in K", "methods_and_checks": ["Our own mean-field simulations of thermal ALD on one face of the film, every 25 °C from 50 to 650 °C, with rate constants from plane-wave DFT: rev-vdW-DF2's structures and vibrations, and each functional's single points. Doses are 10 Pa of the precursor for 2 s and 100 Pa of each co-reactant for 10 s. optB88-vdW is close kin to rev-vdW-DF2, and RPBE has no dispersion, which can give a molecule a false barrier to landing. The model has only the film's own surface and buries free carbon only where a quantity says so, so it can miss the decomposition that ends a real window. It assumes that by-products never return, so that an uphill cycle can run, that a dose of Si or B limits itself, and that just one layer of a compound film can react in a cycle, and mixes freely. It also assumes that H and a co-reactant's own species don't crowd the precursor's, though in DFT's layers they do. Many windows rest on that, so a note gives rev-vdW-DF2's value with shared crowding where it differs. Each cycle has its own list of steps, whose choice can change a carbon-bearing precursor's growth hundreds of times, and decide whether there is any. A full layer can jam, since a step's products need their whole size in it, which can give a false lack of growth. Growth can be very sensitive to those sizes: making one residue 7% smaller cut one cycle's a hundredfold, and giving fragments that differ only in H their own sizes, in place of one, moved some onsets by over 200 K, in several functionals alike. Growth counts as the film's where it's near its composition, the precursor doesn't go on depositing with its residues, and no one foreign solid stays favoured, with over one atom a nm² of its foreign elements on the face, through all the doses (in unlimited growth, the precursor's) of the last cycle, or of most of the last ones where they swing. One usually is after some dose, so a real film may be impure. Growth doesn't count as self-limited where a longer dose of the precursor, or of a co-reactant with Al or Zn, was found to raise the deposit steeply, to several layers. All four functionals put every checked deposition from a halide, a carbonyl or RuO4 too far uphill, by about half of its enthalpy's mean size, so a lack of growth, or etching, may be false even where they agree. This model missed our pass mark against published processes (70% of each outcome right, and temperatures within 50 K, better than guessing their median and 75% in order). So did an earlier version, whose cases guided its changes. It ran at its own doses, on flat faces, and is fitted to no case, but wasn't built blind to any. Growth counted, self-limited or not, at any temperature that the paper tried, unless one foreign solid stayed favoured. The figures are rev-vdW-DF2's. Its new cases are too few for a pass. Of 6 processes that grew the metal, it grew it in 3, but all of those are just old cases with one more dose. In 6 that grew an oxide or a nitride, it grew no metal, but nothing else either. For 7 precursors, its temperatures of decomposition were a mean 219 K from the published ones (42% of the absolute temperature; +162 K with its sign), or 120 K (23%; +40 K) if their carbon can become graphite, against 85 K for guessing their median. Many of the published ones are only upper bounds, and one is disputed. On the old cases, which are no test of the changes, it grew the metal in 19 of the 24 that did (RPBE in 4, and rev-vdW-DF2 in 2 if every adsorbate crowds every other), and wrongly in 3 of the 11 that didn't. It was off by 78 K (16%; +58 K) in 18 lowest reported temperatures of growth, against 47 K for guessing, and by 267 K (50%; +255 K) in 8 of decomposition, or 126 K (24%; +37 K) with graphite, against 86 K. Temperatures outside 50 to 650 °C count as those ends, and without graphite 9 of the 15 precursors didn't decompose below 650 °C. Most of the processes that grew the metal burn the ligands of Ru, Rh or Ir, and none confirms the model's growth from a chloride, or of a silicide or an aluminide. The model also missed our pass mark on published processes for Co, Cu, Ni, Pt, W and four nitrides, with no silicide or aluminide among them. They were listed beforehand, but the model was then changed after runs on closely related cycles, and a few weren't calculated. In rev-vdW-DF2 it grew the metal in 13 of 15 that did (7 if every adsorbate crowds every other, and 4 in RPBE), though two of those were only a Cu precursor's own decomposition. The count stayed at 13 until more of nitrogen's steps were added, which made it 14, but that came after these results had been seen, so the gain is no test. It grew the metal in just 2 of 12 more that had been set aside as poorer tests. It grew a conducting nitride in 2 of 10 that did, and only from 450 °C. Of 28 that gave an oxide, another nitride or nothing, it wrongly grew the conductor in 11 (4 with that crowding), and nothing in 14. With O₂ or O₃ as the only co-reactant, all 12 processes of Co, Cu, Ni and W really gave oxides, but it gave the metal in 7. It was off by a mean 122 K (23% of the absolute temperature; +89 K with its sign) in 11 lowest reported temperatures of growth, most of all on the nitrides, against 79 K for guessing their median. In 11 temperatures of decomposition, many only bounds and none on Cu or Ni, it was off by 264 K (51%; +264 K), or 135 K (26%; +84 K) with graphite, against 66 K. Those figures count as 650 °C the 2 that didn't grow below that, and the 7 that didn't decompose (1 with graphite)."], "members": [{"member": "NiAl(100)", "note": "Perhaps lower in rev-vdW-DF2, r²SCAN+rVV10, optB88-vdW and RPBE. With shared crowding, 423 K. Any metal from the precursor by itself grows at this compound face's rates, though it would soon cover the face, so such growth may be false. As the precursor lands, a ligand already lets go of much of its hold on the metal, so its binding includes that, and its first barriers aren't those of the whole molecule. Whether a search finds such a form is partly chance, and can make similar precursors' binding differ by over 2 eV. The precursor's carbon has no sink in the model's main runs, so any that stays shuts the face, and limits the growth by assumption. A lack of deposition by the precursor alone, or a window's upper end, is therefore no sign that it's stable. In the other limit, if its carbon can also become graphite with no barrier, which may be too easy, the precursor alone first goes on depositing at 450 °C in rev-vdW-DF2. Only bare C atoms and chains become graphite, so any other fragments can jam the face, and delay that by over 100 K. Near or below the simulated amounts of C*, DFT's layers rebuild the face or react, so their saturation is unsure, and a real face may go on reacting."}, {"member": "NiAl(110)", "note": "None up to 923 K in RPBE. Perhaps lower in r²SCAN+rVV10. The precursor's carbon has no sink in the model's main runs, so any that stays shuts the face, and limits the growth by assumption. A lack of deposition by the precursor alone, or a window's upper end, is therefore no sign that it's stable. In the other limit, if its carbon can also become graphite with no barrier, which may be too easy, the precursor alone first goes on depositing at 400 °C in rev-vdW-DF2. Only bare C atoms and chains become graphite, so any other fragments can jam the face, and delay that by over 100 K.", "rev-vdW-DF2": 423.0, "optB88-vdW": 473.0}, {"member": "Ni₂Al₃(10-11)", "note": "Perhaps lower in rev-vdW-DF2, r²SCAN+rVV10, optB88-vdW and RPBE. Any metal from the precursor by itself grows at this compound face's rates, though it would soon cover the face, so such growth may be false. The precursor's carbon has no sink in the model's main runs, so any that stays shuts the face, and limits the growth by assumption. A lack of deposition by the precursor alone, or a window's upper end, is therefore no sign that it's stable. Only bare C atoms and chains become graphite, so any other fragments can jam the face, and delay that by over 100 K."}]}, {"quantity": "the lowest temperature at which the precursor by itself goes on depositing if its carbon can also become graphite with no barrier, in K", "methods_and_checks": ["Our own mean-field simulations of thermal ALD on one face of the film, every 25 °C from 50 to 650 °C, with rate constants from plane-wave DFT: rev-vdW-DF2's structures and vibrations, and each functional's single points. Doses are 10 Pa of the precursor for 2 s and 100 Pa of each co-reactant for 10 s. optB88-vdW is close kin to rev-vdW-DF2, and RPBE has no dispersion, which can give a molecule a false barrier to landing. The model has only the film's own surface and buries free carbon only where a quantity says so, so it can miss the decomposition that ends a real window. It assumes that by-products never return, so that an uphill cycle can run, that a dose of Si or B limits itself, and that just one layer of a compound film can react in a cycle, and mixes freely. It also assumes that H and a co-reactant's own species don't crowd the precursor's, though in DFT's layers they do. Many windows rest on that, so a note gives rev-vdW-DF2's value with shared crowding where it differs. Each cycle has its own list of steps, whose choice can change a carbon-bearing precursor's growth hundreds of times, and decide whether there is any. A full layer can jam, since a step's products need their whole size in it, which can give a false lack of growth. Growth can be very sensitive to those sizes: making one residue 7% smaller cut one cycle's a hundredfold, and giving fragments that differ only in H their own sizes, in place of one, moved some onsets by over 200 K, in several functionals alike. Growth counts as the film's where it's near its composition, the precursor doesn't go on depositing with its residues, and no one foreign solid stays favoured, with over one atom a nm² of its foreign elements on the face, through all the doses (in unlimited growth, the precursor's) of the last cycle, or of most of the last ones where they swing. One usually is after some dose, so a real film may be impure. Growth doesn't count as self-limited where a longer dose of the precursor, or of a co-reactant with Al or Zn, was found to raise the deposit steeply, to several layers. All four functionals put every checked deposition from a halide, a carbonyl or RuO4 too far uphill, by about half of its enthalpy's mean size, so a lack of growth, or etching, may be false even where they agree. This model missed our pass mark against published processes (70% of each outcome right, and temperatures within 50 K, better than guessing their median and 75% in order). So did an earlier version, whose cases guided its changes. It ran at its own doses, on flat faces, and is fitted to no case, but wasn't built blind to any. Growth counted, self-limited or not, at any temperature that the paper tried, unless one foreign solid stayed favoured. The figures are rev-vdW-DF2's. Its new cases are too few for a pass. Of 6 processes that grew the metal, it grew it in 3, but all of those are just old cases with one more dose. In 6 that grew an oxide or a nitride, it grew no metal, but nothing else either. For 7 precursors, its temperatures of decomposition were a mean 219 K from the published ones (42% of the absolute temperature; +162 K with its sign), or 120 K (23%; +40 K) if their carbon can become graphite, against 85 K for guessing their median. Many of the published ones are only upper bounds, and one is disputed. On the old cases, which are no test of the changes, it grew the metal in 19 of the 24 that did (RPBE in 4, and rev-vdW-DF2 in 2 if every adsorbate crowds every other), and wrongly in 3 of the 11 that didn't. It was off by 78 K (16%; +58 K) in 18 lowest reported temperatures of growth, against 47 K for guessing, and by 267 K (50%; +255 K) in 8 of decomposition, or 126 K (24%; +37 K) with graphite, against 86 K. Temperatures outside 50 to 650 °C count as those ends, and without graphite 9 of the 15 precursors didn't decompose below 650 °C. Most of the processes that grew the metal burn the ligands of Ru, Rh or Ir, and none confirms the model's growth from a chloride, or of a silicide or an aluminide. The model also missed our pass mark on published processes for Co, Cu, Ni, Pt, W and four nitrides, with no silicide or aluminide among them. They were listed beforehand, but the model was then changed after runs on closely related cycles, and a few weren't calculated. In rev-vdW-DF2 it grew the metal in 13 of 15 that did (7 if every adsorbate crowds every other, and 4 in RPBE), though two of those were only a Cu precursor's own decomposition. The count stayed at 13 until more of nitrogen's steps were added, which made it 14, but that came after these results had been seen, so the gain is no test. It grew the metal in just 2 of 12 more that had been set aside as poorer tests. It grew a conducting nitride in 2 of 10 that did, and only from 450 °C. Of 28 that gave an oxide, another nitride or nothing, it wrongly grew the conductor in 11 (4 with that crowding), and nothing in 14. With O₂ or O₃ as the only co-reactant, all 12 processes of Co, Cu, Ni and W really gave oxides, but it gave the metal in 7. It was off by a mean 122 K (23% of the absolute temperature; +89 K with its sign) in 11 lowest reported temperatures of growth, most of all on the nitrides, against 79 K for guessing their median. In 11 temperatures of decomposition, many only bounds and none on Cu or Ni, it was off by 264 K (51%; +264 K), or 135 K (26%; +84 K) with graphite, against 66 K. Those figures count as 650 °C the 2 that didn't grow below that, and the 7 that didn't decompose (1 with graphite)."], "members": [{"member": "NiAl(100)", "note": "With shared crowding, 773 K. Any metal from the precursor by itself grows at this compound face's rates, though it would soon cover the face, so such growth may be false. As the precursor lands, a ligand already lets go of much of its hold on the metal, so its binding includes that, and its first barriers aren't those of the whole molecule. Whether a search finds such a form is partly chance, and can make similar precursors' binding differ by over 2 eV. The precursor's carbon has no sink in the model's main runs, so any that stays shuts the face, and limits the growth by assumption. A lack of deposition by the precursor alone, or a window's upper end, is therefore no sign that it's stable. In the other limit, if its carbon can also become graphite with no barrier, which may be too easy, the precursor alone first goes on depositing at 450 °C in rev-vdW-DF2. Only bare C atoms and chains become graphite, so any other fragments can jam the face, and delay that by over 100 K. Near or below the simulated amounts of C*, DFT's layers rebuild the face or react, so their saturation is unsure, and a real face may go on reacting.", "rev-vdW-DF2": 723.0, "r²SCAN+rVV10": 723.0, "optB88-vdW": 698.0, "RPBE": 698.0}, {"member": "NiAl(110)", "note": "No temperature can be given in RPBE. The precursor's carbon has no sink in the model's main runs, so any that stays shuts the face, and limits the growth by assumption. A lack of deposition by the precursor alone, or a window's upper end, is therefore no sign that it's stable. In the other limit, if its carbon can also become graphite with no barrier, which may be too easy, the precursor alone first goes on depositing at 400 °C in rev-vdW-DF2. Only bare C atoms and chains become graphite, so any other fragments can jam the face, and delay that by over 100 K.", "rev-vdW-DF2": 673.0, "r²SCAN+rVV10": 648.0, "optB88-vdW": 698.0}, {"member": "Ni₂Al₃(10-11)", "note": "With shared crowding, 798 K. Any metal from the precursor by itself grows at this compound face's rates, though it would soon cover the face, so such growth may be false. The precursor's carbon has no sink in the model's main runs, so any that stays shuts the face, and limits the growth by assumption. A lack of deposition by the precursor alone, or a window's upper end, is therefore no sign that it's stable. Only bare C atoms and chains become graphite, so any other fragments can jam the face, and delay that by over 100 K."}]}, {"quantity": "the width of the film's window of self-limited growth up to 400 °C, in K (25 for each temperature in it)", "methods_and_checks": ["Our own mean-field simulations of thermal ALD on one face of the film, every 25 °C from 50 to 650 °C, with rate constants from plane-wave DFT: rev-vdW-DF2's structures and vibrations, and each functional's single points. Doses are 10 Pa of the precursor for 2 s and 100 Pa of each co-reactant for 10 s. optB88-vdW is close kin to rev-vdW-DF2, and RPBE has no dispersion, which can give a molecule a false barrier to landing. The model has only the film's own surface and buries free carbon only where a quantity says so, so it can miss the decomposition that ends a real window. It assumes that by-products never return, so that an uphill cycle can run, that a dose of Si or B limits itself, and that just one layer of a compound film can react in a cycle, and mixes freely. It also assumes that H and a co-reactant's own species don't crowd the precursor's, though in DFT's layers they do. Many windows rest on that, so a note gives rev-vdW-DF2's value with shared crowding where it differs. Each cycle has its own list of steps, whose choice can change a carbon-bearing precursor's growth hundreds of times, and decide whether there is any. A full layer can jam, since a step's products need their whole size in it, which can give a false lack of growth. Growth can be very sensitive to those sizes: making one residue 7% smaller cut one cycle's a hundredfold, and giving fragments that differ only in H their own sizes, in place of one, moved some onsets by over 200 K, in several functionals alike. Growth counts as the film's where it's near its composition, the precursor doesn't go on depositing with its residues, and no one foreign solid stays favoured, with over one atom a nm² of its foreign elements on the face, through all the doses (in unlimited growth, the precursor's) of the last cycle, or of most of the last ones where they swing. One usually is after some dose, so a real film may be impure. Growth doesn't count as self-limited where a longer dose of the precursor, or of a co-reactant with Al or Zn, was found to raise the deposit steeply, to several layers. All four functionals put every checked deposition from a halide, a carbonyl or RuO4 too far uphill, by about half of its enthalpy's mean size, so a lack of growth, or etching, may be false even where they agree. This model missed our pass mark against published processes (70% of each outcome right, and temperatures within 50 K, better than guessing their median and 75% in order). So did an earlier version, whose cases guided its changes. It ran at its own doses, on flat faces, and is fitted to no case, but wasn't built blind to any. Growth counted, self-limited or not, at any temperature that the paper tried, unless one foreign solid stayed favoured. The figures are rev-vdW-DF2's. Its new cases are too few for a pass. Of 6 processes that grew the metal, it grew it in 3, but all of those are just old cases with one more dose. In 6 that grew an oxide or a nitride, it grew no metal, but nothing else either. For 7 precursors, its temperatures of decomposition were a mean 219 K from the published ones (42% of the absolute temperature; +162 K with its sign), or 120 K (23%; +40 K) if their carbon can become graphite, against 85 K for guessing their median. Many of the published ones are only upper bounds, and one is disputed. On the old cases, which are no test of the changes, it grew the metal in 19 of the 24 that did (RPBE in 4, and rev-vdW-DF2 in 2 if every adsorbate crowds every other), and wrongly in 3 of the 11 that didn't. It was off by 78 K (16%; +58 K) in 18 lowest reported temperatures of growth, against 47 K for guessing, and by 267 K (50%; +255 K) in 8 of decomposition, or 126 K (24%; +37 K) with graphite, against 86 K. Temperatures outside 50 to 650 °C count as those ends, and without graphite 9 of the 15 precursors didn't decompose below 650 °C. Most of the processes that grew the metal burn the ligands of Ru, Rh or Ir, and none confirms the model's growth from a chloride, or of a silicide or an aluminide. The model also missed our pass mark on published processes for Co, Cu, Ni, Pt, W and four nitrides, with no silicide or aluminide among them. They were listed beforehand, but the model was then changed after runs on closely related cycles, and a few weren't calculated. In rev-vdW-DF2 it grew the metal in 13 of 15 that did (7 if every adsorbate crowds every other, and 4 in RPBE), though two of those were only a Cu precursor's own decomposition. The count stayed at 13 until more of nitrogen's steps were added, which made it 14, but that came after these results had been seen, so the gain is no test. It grew the metal in just 2 of 12 more that had been set aside as poorer tests. It grew a conducting nitride in 2 of 10 that did, and only from 450 °C. Of 28 that gave an oxide, another nitride or nothing, it wrongly grew the conductor in 11 (4 with that crowding), and nothing in 14. With O₂ or O₃ as the only co-reactant, all 12 processes of Co, Cu, Ni and W really gave oxides, but it gave the metal in 7. It was off by a mean 122 K (23% of the absolute temperature; +89 K with its sign) in 11 lowest reported temperatures of growth, most of all on the nitrides, against 79 K for guessing their median. In 11 temperatures of decomposition, many only bounds and none on Cu or Ni, it was off by 264 K (51%; +264 K), or 135 K (26%; +84 K) with graphite, against 66 K. Those figures count as 650 °C the 2 that didn't grow below that, and the 7 that didn't decompose (1 with graphite)."], "members": [{"member": "NiAl(100)", "note": "With shared crowding, 25 K. Any metal from the precursor by itself grows at this compound face's rates, though it would soon cover the face, so such growth may be false. As the precursor lands, a ligand already lets go of much of its hold on the metal, so its binding includes that, and its first barriers aren't those of the whole molecule. Whether a search finds such a form is partly chance, and can make similar precursors' binding differ by over 2 eV. The precursor's carbon has no sink in the model's main runs, so any that stays shuts the face, and limits the growth by assumption. A lack of deposition by the precursor alone, or a window's upper end, is therefore no sign that it's stable. In the other limit, if its carbon can also become graphite with no barrier, which may be too easy, the precursor alone first goes on depositing at 450 °C in rev-vdW-DF2. Only bare C atoms and chains become graphite, so any other fragments can jam the face, and delay that by over 100 K. In rev-vdW-DF2 at 275 to 325 °C a dose converts or removes nearly all of the main solid in the one layer within reach, so with a deeper reach it might go on. Near or below the simulated amounts of C*, DFT's layers rebuild the face or react, so their saturation is unsure, and a real face may go on reacting.", "rev-vdW-DF2": 0.0, "r²SCAN+rVV10": 0.0, "optB88-vdW": 0.0, "RPBE": 0.0}, {"member": "NiAl(110)", "note": "The precursor's carbon has no sink in the model's main runs, so any that stays shuts the face, and limits the growth by assumption. A lack of deposition by the precursor alone, or a window's upper end, is therefore no sign that it's stable. In the other limit, if its carbon can also become graphite with no barrier, which may be too easy, the precursor alone first goes on depositing at 400 °C in rev-vdW-DF2. Only bare C atoms and chains become graphite, so any other fragments can jam the face, and delay that by over 100 K. Near or below the simulated amounts of Al(CH3)*, DFT's layers rebuild the face or react, so their saturation is unsure, and a real face may go on reacting.", "rev-vdW-DF2": 0.0, "r²SCAN+rVV10": 0.0, "optB88-vdW": 0.0, "RPBE": 0.0}, {"member": "Ni₂Al₃(10-11)", "note": "Any metal from the precursor by itself grows at this compound face's rates, though it would soon cover the face, so such growth may be false. The precursor's carbon has no sink in the model's main runs, so any that stays shuts the face, and limits the growth by assumption. A lack of deposition by the precursor alone, or a window's upper end, is therefore no sign that it's stable. Only bare C atoms and chains become graphite, so any other fragments can jam the face, and delay that by over 100 K.", "rev-vdW-DF2": 0.0, "r²SCAN+rVV10": 0.0, "optB88-vdW": 0.0, "RPBE": 0.0}], "agreement": {"margin": 25.0, "all methods but RPBE": {"on_each_member's_sign": {"agree": 0, "disagree": 0, "too_close_to_tell": 3}, "on_each_pair's_order": {"agree": 0, "disagree": 0, "too_close_to_tell": 3}}, "all methods": {"on_each_member's_sign": {"agree": 0, "disagree": 0, "too_close_to_tell": 3}, "on_each_pair's_order": {"agree": 0, "disagree": 0, "too_close_to_tell": 3}}, "r²SCAN+rVV10 against rev-vdW-DF2": {"on_each_member's_sign": {"agree": 0, "disagree": 0, "too_close_to_tell": 3}, "on_each_pair's_order": {"agree": 0, "disagree": 0, "too_close_to_tell": 3}, "mean_difference": 0.0, "mean_absolute_difference_as_percent_of_the_mean_size": null, "mean_absolute_difference_in_changes_between_members_as_percent_of_their_mean_size": null}, "optB88-vdW against rev-vdW-DF2": {"on_each_member's_sign": {"agree": 0, "disagree": 0, "too_close_to_tell": 3}, "on_each_pair's_order": {"agree": 0, "disagree": 0, "too_close_to_tell": 3}, "mean_difference": 0.0, "mean_absolute_difference_as_percent_of_the_mean_size": null, "mean_absolute_difference_in_changes_between_members_as_percent_of_their_mean_size": null}, "RPBE against rev-vdW-DF2": {"on_each_member's_sign": {"agree": 0, "disagree": 0, "too_close_to_tell": 3}, "on_each_pair's_order": {"agree": 0, "disagree": 0, "too_close_to_tell": 3}, "mean_difference": 0.0, "mean_absolute_difference_as_percent_of_the_mean_size": null, "mean_absolute_difference_in_changes_between_members_as_percent_of_their_mean_size": null}}}]}